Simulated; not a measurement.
{"series": "Te at the Σ5 (310)[001] symmetric tilt boundary of fcc metals", "what_changes": "the host", "about": "These values are gathered from the members' own records, and the series may have further members that aren't given here. A pair of members is compared in the methods that have both. The methods disagree on it if two put it in opposite orders, each by more than any stated margin, and it's otherwise too close to tell if one is within that margin. Signs are counted likewise. A percentage is null where the mean size is within the margin. Agreement between methods doesn't show that they're right.", "quantities": [{"quantity": "segregation energy, in eV: the guest's lowest form at the boundary less its lowest in the bulk, so negative where it's bound", "methods_and_checks": [{"for": ["Ni"], "about": "In our tests on 14 cases in metals, twice the area moved the lowest segregation energy by 0.04 eV on average (6% of the mean size, and at most 0.20 eV), and the change in the work of separation by 0.05 eV on average (5% of the mean size, and at most 0.39 eV). Harder searches on other potentials found a form over 0.05 eV lower, in the bulk or at the boundary, in none of 40 random cases, and on the faces in 1 of 40. This sort missed its lab check, of segregation energies in metals. Differences between guests' enthalpies in one metal were off by 0.43 eV, or 139% of their measured size. The median of three of our higher-energy boundaries stood for a polycrystal. Ours is the lowest site's energy at 0 K, while a measurement is made hot, and averages over many sites."}, {"for": ["Cu", "Ag"], "about": "r²SCAN relaxations, from a learned potential's search, with the other methods as single points on those structures, scaled to their own lattices. They're at 0 K, with one guest in a small periodic cell. In our tests on 14 cases in metals, twice the area moved the lowest segregation energy by 0.04 eV on average (6% of the mean size, and at most 0.20 eV), and the change in the work of separation by 0.05 eV on average (5% of the mean size, and at most 0.39 eV). Harder searches on other potentials found a form over 0.05 eV lower, in the bulk or at the boundary, in none of 40 random cases, and on the faces in 1 of 40. This sort missed its lab check, of segregation energies in metals. Differences between guests' enthalpies in one metal were off by 0.43 eV, or 139% of their measured size. The median of three of our higher-energy boundaries stood for a polycrystal. Ours is the lowest site's energy at 0 K, while a measurement is made hot, and averages over many sites."}], "members": [{"member": "Ni"}, {"member": "Cu", "r²SCAN": -1.16, "PBEsol": -1.18, "RPBE": -0.98}, {"member": "Ag", "r²SCAN": -0.65, "PBEsol": -0.69, "RPBE": -0.47}]}, {"quantity": "change in the ideal work of separation, in eV for each guest, when the boundary is parted into two free faces, with the guest in its lowest form on or just under either face", "methods_and_checks": [{"for": ["Ni"], "about": "In our tests on 14 cases in metals, twice the area moved the lowest segregation energy by 0.04 eV on average (6% of the mean size, and at most 0.20 eV), and the change in the work of separation by 0.05 eV on average (5% of the mean size, and at most 0.39 eV). Harder searches on other potentials found a form over 0.05 eV lower, in the bulk or at the boundary, in none of 40 random cases, and on the faces in 1 of 40. This sort passed its lab check, of the sign of a guest's effect on cohesion in metals. Most of those measurements are loose, and the size of the change is unchecked."}, {"for": ["Cu", "Ag"], "about": "r²SCAN relaxations, from a learned potential's search, with the other methods as single points on those structures, scaled to their own lattices. They're at 0 K, with one guest in a small periodic cell. In our tests on 14 cases in metals, twice the area moved the lowest segregation energy by 0.04 eV on average (6% of the mean size, and at most 0.20 eV), and the change in the work of separation by 0.05 eV on average (5% of the mean size, and at most 0.39 eV). Harder searches on other potentials found a form over 0.05 eV lower, in the bulk or at the boundary, in none of 40 random cases, and on the faces in 1 of 40. This sort passed its lab check, of the sign of a guest's effect on cohesion in metals. Most of those measurements are loose, and the size of the change is unchecked."}], "members": [{"member": "Ni"}, {"member": "Cu", "r²SCAN": -2.29, "PBEsol": -1.96, "RPBE": -1.81}, {"member": "Ag", "r²SCAN": -1.19, "PBEsol": -1.05, "RPBE": -0.88}]}]}